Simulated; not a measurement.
{"series": "Clusters of 5 atoms on Ir(111)", "what_changes": "the metal", "about": "These values are gathered from the members' own records, and the series may have further members that aren't given here. A pair of members is compared in the methods that have both. The methods disagree on it if two put it in opposite orders, each by more than any stated margin, and it's otherwise too close to tell if one is within that margin. Signs are counted likewise. A percentage is null where the mean size is within the margin. Agreement between methods doesn't show that they're right.", "quantities": [{"quantity": "heaped less flat, for the whole cluster (positive if flat is lower), in eV", "methods_and_checks": ["Slab DFT in our DFT code, on the lowest flat and heaped clusters that a search with learned potentials and DFT found. Each semilocal method relaxed those, and any hybrid's or VASP's values are single points. A positive binding is a gain. One that breaks or much stretches a bond of the slab counts as reacted, and is used only where no other was found, or where most clusters react. A cluster is heaped if an atom sits on top of others, or stands over 1.2 Å above one and clearly further from the slab, so an upright one counts. Any other is called flat, and can be tilted, puckered or even three-dimensional. Either may be a saddle. This method missed our own marks against measurements. In r²SCAN+rVV10, dimers' binding on metals had a median error of 47% (0.09 eV; always guessing the measured median gives 34%), too strong in 6 of 14, with the right sign in 10 of 11 changes over 0.1 eV. Lone atoms' binding, nearly all on metals, had a median error of 26% (0.53 eV; always guessing the measured median gives 15%), too strong in 21 of 26, with the right sign in 48 of 62 changes over 0.1 eV. Whether the flat cluster of six is the lower gave the observed wetting in 50 of 59 pairs, and wrongly said 'wets' in 9 and 'does not wet' in 0, while guessing that metals alone are wetted gets 50. No nitride, silica or passivated face was among these. The search can miss a form's lowest cluster, and the slab, its mesh or a sheet's cell can be too small. A search of twice the effort from another seed, on 25 random pairs whose surface mostly stays intact, ended over 0.1 eV lower for 8 of 129 structures and as much higher for 1 (by at most 1.2 eV, or 11% of that one's binding against free atoms). It found 6 forms that the first hadn't, and missed 3. With a denser mesh (and a metal one layer thicker) or a wider sheet, the binding per atom of 12 clusters of four against free atoms moved by at most 0.09 eV (2%). Heaped less flat moved by at most 0.11 eV (10% of its mean size), but for one case whose new search missed the lowest heap, by 2.0 eV."], "members": [{"member": "Ag", "r²SCAN+rVV10": 0.6, "RPBE": 0.3, "PBEsol": 0.56}, {"member": "Al", "note": "Its own record lists doubts.", "r²SCAN+rVV10": 1.68, "RPBE": 1.34, "PBEsol": 1.6}, {"member": "Au", "note": "Its own record lists doubts.", "r²SCAN+rVV10": 0.33, "RPBE": 0.08, "PBEsol": 0.32}, {"member": "Bi", "note": "Its own record lists doubts.", "r²SCAN+rVV10": 3.36, "RPBE": 2.67, "PBEsol": 2.96}, {"member": "Co", "r²SCAN+rVV10": 0.93, "RPBE": 0.64}, {"member": "Cu", "r²SCAN+rVV10": 0.92, "RPBE": 0.6, "PBEsol": 0.85}, {"member": "Fe", "r²SCAN+rVV10": 0.99, "RPBE": 0.76}, {"member": "In", "note": "Its own record lists doubts.", "r²SCAN+rVV10": 1.08, "RPBE": 0.7, "PBEsol": 0.93}, {"member": "Ir", "note": "Its own record lists doubts.", "r²SCAN+rVV10": 0.75, "RPBE": 0.47, "PBEsol": 0.7}, {"member": "Mg", "r²SCAN+rVV10": 1.34, "RPBE": 0.98, "PBEsol": 1.22}, {"member": "Mn", "r²SCAN+rVV10": 1.67, "RPBE": 1.27, "PBEsol": 1.45}, {"member": "Mo", "note": "Its own record lists doubts.", "r²SCAN+rVV10": 1.42, "RPBE": 1.15, "PBEsol": 1.42}, {"member": "Nb", "note": "Its own record lists doubts.", "r²SCAN+rVV10": 1.25, "RPBE": 0.91, "PBEsol": 1.08}, {"member": "Ni", "r²SCAN+rVV10": 0.84, "RPBE": 0.89}, {"member": "Pd", "note": "Its own record lists doubts.", "r²SCAN+rVV10": 1.22, "RPBE": 0.95, "PBEsol": 1.2}, {"member": "Pt", "note": "Its own record lists doubts.", "r²SCAN+rVV10": 0.89, "RPBE": 0.63, "PBEsol": 0.88}, {"member": "Re", "r²SCAN+rVV10": 0.57, "RPBE": 0.28, "PBEsol": 0.52}, {"member": "Rh", "note": "Its own record lists doubts.", "r²SCAN+rVV10": 1.08, "RPBE": 0.79, "PBEsol": 1.1}, {"member": "Ru", "r²SCAN+rVV10": 0.74, "RPBE": 0.28, "PBEsol": 0.49}, {"member": "Sb", "note": "Its own record lists doubts.", "r²SCAN+rVV10": 3.38, "RPBE": 2.87, "PBEsol": 3.25}, {"member": "Sn", "note": "Its own record lists doubts.", "r²SCAN+rVV10": 2.03, "RPBE": 1.68, "PBEsol": 1.79}, {"member": "Ta", "note": "Its own record lists doubts.", "r²SCAN+rVV10": 1.09, "RPBE": 0.8, "PBEsol": 0.99}, {"member": "Ti", "r²SCAN+rVV10": 2.56, "RPBE": 2.17, "PBEsol": 2.44}, {"member": "W", "r²SCAN+rVV10": 1.23, "RPBE": 0.88, "PBEsol": 1.22}, {"member": "Zn", "note": "Its own record lists doubts.", "r²SCAN+rVV10": 0.62, "RPBE": 0.4, "PBEsol": 0.59}], "agreement": {"margin": 0.05, "RPBE against r²SCAN+rVV10": {"on_each_member's_sign": {"agree": 25, "disagree": 0}, "on_each_pair's_order": {"agree": 269, "disagree": 8, "too_close_to_tell": 23}, "mean_difference": -0.323, "mean_absolute_difference_as_percent_of_the_mean_size": 25.1, "mean_absolute_difference_in_changes_between_members_as_percent_of_their_mean_size": 15.5}, "PBEsol against r²SCAN+rVV10": {"on_each_member's_sign": {"agree": 22, "disagree": 0}, "on_each_pair's_order": {"agree": 210, "disagree": 2, "too_close_to_tell": 19}, "mean_difference": -0.102, "mean_absolute_difference_as_percent_of_the_mean_size": 7.7, "mean_absolute_difference_in_changes_between_members_as_percent_of_their_mean_size": 12.9}}}, {"quantity": "binding per atom, against lone adatoms, in eV", "methods_and_checks": ["Slab DFT in our DFT code, on the lowest flat and heaped clusters that a search with learned potentials and DFT found. Each semilocal method relaxed those, and any hybrid's or VASP's values are single points. A positive binding is a gain. One that breaks or much stretches a bond of the slab counts as reacted, and is used only where no other was found, or where most clusters react. A cluster is heaped if an atom sits on top of others, or stands over 1.2 Å above one and clearly further from the slab, so an upright one counts. Any other is called flat, and can be tilted, puckered or even three-dimensional. Either may be a saddle. This method missed our own marks against measurements. In r²SCAN+rVV10, dimers' binding on metals had a median error of 47% (0.09 eV; always guessing the measured median gives 34%), too strong in 6 of 14, with the right sign in 10 of 11 changes over 0.1 eV. Lone atoms' binding, nearly all on metals, had a median error of 26% (0.53 eV; always guessing the measured median gives 15%), too strong in 21 of 26, with the right sign in 48 of 62 changes over 0.1 eV. Whether the flat cluster of six is the lower gave the observed wetting in 50 of 59 pairs, and wrongly said 'wets' in 9 and 'does not wet' in 0, while guessing that metals alone are wetted gets 50. No nitride, silica or passivated face was among these. The search can miss a form's lowest cluster, and the slab, its mesh or a sheet's cell can be too small. A search of twice the effort from another seed, on 25 random pairs whose surface mostly stays intact, ended over 0.1 eV lower for 8 of 129 structures and as much higher for 1 (by at most 1.2 eV, or 11% of that one's binding against free atoms). It found 6 forms that the first hadn't, and missed 3. With a denser mesh (and a metal one layer thicker) or a wider sheet, the binding per atom of 12 clusters of four against free atoms moved by at most 0.09 eV (2%). Heaped less flat moved by at most 0.11 eV (10% of its mean size), but for one case whose new search missed the lowest heap, by 2.0 eV."], "members": [{"member": "Ag", "r²SCAN+rVV10": 0.16, "RPBE": 0.04, "PBEsol": 0.16}, {"member": "Al", "note": "Its own record lists doubts.", "r²SCAN+rVV10": 0.17, "RPBE": 0.18, "PBEsol": 0.18}, {"member": "Au", "note": "Its own record lists doubts.", "r²SCAN+rVV10": 0.22, "RPBE": 0.07, "PBEsol": 0.24}, {"member": "Bi", "note": "Its own record lists doubts.", "r²SCAN+rVV10": -0.17, "RPBE": -0.2, "PBEsol": -0.17}, {"member": "Co", "r²SCAN+rVV10": 0.32, "RPBE": 0.38}, {"member": "Cu", "r²SCAN+rVV10": 0.28, "RPBE": 0.19, "PBEsol": 0.28}, {"member": "Fe", "r²SCAN+rVV10": 0.13, "RPBE": 0.15}, {"member": "In", "note": "Its own record lists doubts.", "r²SCAN+rVV10": 0.09, "RPBE": -0.02, "PBEsol": 0.08}, {"member": "Ir", "note": "Its own record lists doubts.", "r²SCAN+rVV10": 0.91, "RPBE": 0.74, "PBEsol": 0.95}, {"member": "Mg", "r²SCAN+rVV10": -0.14, "RPBE": -0.08, "PBEsol": -0.15}, {"member": "Mn", "r²SCAN+rVV10": 0.04, "RPBE": 0.07, "PBEsol": 0.14}, {"member": "Mo", "note": "Its own record lists doubts.", "r²SCAN+rVV10": 0.34, "RPBE": 0.3, "PBEsol": 0.43}, {"member": "Nb", "note": "Its own record lists doubts.", "r²SCAN+rVV10": -0.34, "RPBE": -0.33, "PBEsol": -0.27}, {"member": "Ni", "r²SCAN+rVV10": 0.32, "RPBE": 0.27}, {"member": "Pd", "note": "Its own record lists doubts.", "r²SCAN+rVV10": 0.27, "RPBE": 0.16, "PBEsol": 0.31}, {"member": "Pt", "note": "Its own record lists doubts.", "r²SCAN+rVV10": 0.44, "RPBE": 0.3, "PBEsol": 0.5}, {"member": "Re", "r²SCAN+rVV10": 1.01, "RPBE": 0.87, "PBEsol": 1.04}, {"member": "Rh", "note": "Its own record lists doubts.", "r²SCAN+rVV10": 0.62, "RPBE": 0.44, "PBEsol": 0.62}, {"member": "Ru", "r²SCAN+rVV10": 0.59, "RPBE": 0.62, "PBEsol": 0.82}, {"member": "Sb", "note": "Its own record lists doubts.", "r²SCAN+rVV10": -0.16, "RPBE": -0.18, "PBEsol": -0.15}, {"member": "Sn", "note": "Its own record lists doubts.", "r²SCAN+rVV10": 0.03, "RPBE": -0.01, "PBEsol": 0.04}, {"member": "Ta", "note": "Its own record lists doubts.", "r²SCAN+rVV10": -0.3, "RPBE": -0.31, "PBEsol": -0.26}, {"member": "Ti", "r²SCAN+rVV10": -0.49, "RPBE": -0.48, "PBEsol": -0.51}, {"member": "W", "r²SCAN+rVV10": 0.34, "RPBE": 0.28, "PBEsol": 0.4}, {"member": "Zn", "note": "Its own record lists doubts.", "r²SCAN+rVV10": 0.17, "RPBE": 0.08, "PBEsol": 0.15}], "agreement": {"margin": 0.04, "RPBE against r²SCAN+rVV10": {"on_each_member's_sign": {"agree": 21, "disagree": 0, "too_close_to_tell": 4}, "on_each_pair's_order": {"agree": 261, "disagree": 4, "too_close_to_tell": 35}, "mean_difference": -0.0528, "mean_absolute_difference_as_percent_of_the_mean_size": 22.1, "mean_absolute_difference_in_changes_between_members_as_percent_of_their_mean_size": 21.1}, "PBEsol against r²SCAN+rVV10": {"on_each_member's_sign": {"agree": 20, "disagree": 0, "too_close_to_tell": 2}, "on_each_pair's_order": {"agree": 214, "disagree": 1, "too_close_to_tell": 16}, "mean_difference": 0.0341, "mean_absolute_difference_as_percent_of_the_mean_size": 12.0, "mean_absolute_difference_in_changes_between_members_as_percent_of_their_mean_size": 12.6}}}, {"quantity": "energy per atom over the bulk metal, in eV", "methods_and_checks": ["Slab DFT in our DFT code, on the lowest flat and heaped clusters that a search with learned potentials and DFT found. Each semilocal method relaxed those, and any hybrid's or VASP's values are single points. A positive binding is a gain. One that breaks or much stretches a bond of the slab counts as reacted, and is used only where no other was found, or where most clusters react. A cluster is heaped if an atom sits on top of others, or stands over 1.2 Å above one and clearly further from the slab, so an upright one counts. Any other is called flat, and can be tilted, puckered or even three-dimensional. Either may be a saddle. This method missed our own marks against measurements. In r²SCAN+rVV10, dimers' binding on metals had a median error of 47% (0.09 eV; always guessing the measured median gives 34%), too strong in 6 of 14, with the right sign in 10 of 11 changes over 0.1 eV. Lone atoms' binding, nearly all on metals, had a median error of 26% (0.53 eV; always guessing the measured median gives 15%), too strong in 21 of 26, with the right sign in 48 of 62 changes over 0.1 eV. Whether the flat cluster of six is the lower gave the observed wetting in 50 of 59 pairs, and wrongly said 'wets' in 9 and 'does not wet' in 0, while guessing that metals alone are wetted gets 50. No nitride, silica or passivated face was among these. The search can miss a form's lowest cluster, and the slab, its mesh or a sheet's cell can be too small. A search of twice the effort from another seed, on 25 random pairs whose surface mostly stays intact, ended over 0.1 eV lower for 8 of 129 structures and as much higher for 1 (by at most 1.2 eV, or 11% of that one's binding against free atoms). It found 6 forms that the first hadn't, and missed 3. With a denser mesh (and a metal one layer thicker) or a wider sheet, the binding per atom of 12 clusters of four against free atoms moved by at most 0.09 eV (2%). Heaped less flat moved by at most 0.11 eV (10% of its mean size), but for one case whose new search missed the lowest heap, by 2.0 eV."], "members": [{"member": "Ag", "r²SCAN+rVV10": 0.05, "RPBE": -0.06, "PBEsol": 0.06}, {"member": "Al", "note": "Its own record lists doubts.", "r²SCAN+rVV10": -1.19, "RPBE": -0.96, "PBEsol": -1.08}, {"member": "Au", "note": "Its own record lists doubts.", "r²SCAN+rVV10": 0.15, "RPBE": -0.03, "PBEsol": 0.13}, {"member": "Co", "r²SCAN+rVV10": 0.49, "RPBE": 0.54}, {"member": "Cu", "r²SCAN+rVV10": 0.2, "RPBE": 0.1, "PBEsol": 0.21}, {"member": "Fe", "r²SCAN+rVV10": 0.24, "RPBE": 0.34}, {"member": "Ir", "note": "Its own record lists doubts.", "r²SCAN+rVV10": 1.25, "RPBE": 1.06, "PBEsol": 1.29}, {"member": "Mg", "r²SCAN+rVV10": -1.04, "RPBE": -0.77, "PBEsol": -0.95}, {"member": "Mo", "note": "Its own record lists doubts.", "r²SCAN+rVV10": 0.81, "RPBE": 0.76, "PBEsol": 0.85}, {"member": "Nb", "note": "Its own record lists doubts.", "r²SCAN+rVV10": 0.02, "RPBE": 0.14, "PBEsol": 0.19}, {"member": "Ni", "r²SCAN+rVV10": 0.47, "RPBE": 0.35}, {"member": "Pd", "note": "Its own record lists doubts.", "r²SCAN+rVV10": 0.16, "RPBE": 0.0, "PBEsol": 0.17}, {"member": "Pt", "note": "Its own record lists doubts.", "r²SCAN+rVV10": 0.5, "RPBE": 0.31, "PBEsol": 0.51}, {"member": "Re", "r²SCAN+rVV10": 1.4, "RPBE": 1.29, "PBEsol": 1.43}, {"member": "Rh", "note": "Its own record lists doubts.", "r²SCAN+rVV10": 0.68, "RPBE": 0.57, "PBEsol": 0.78}, {"member": "Ru", "r²SCAN+rVV10": 1.13, "RPBE": 1.06, "PBEsol": 1.27}, {"member": "Ta", "note": "Its own record lists doubts.", "r²SCAN+rVV10": 0.27, "RPBE": 0.34, "PBEsol": 0.38}, {"member": "Ti", "r²SCAN+rVV10": -1.07, "RPBE": -0.8, "PBEsol": -0.85}, {"member": "W", "r²SCAN+rVV10": 1.35, "RPBE": 1.25, "PBEsol": 1.32}, {"member": "Zn", "note": "Its own record lists doubts.", "r²SCAN+rVV10": -0.55, "RPBE": -0.51, "PBEsol": -0.5}], "agreement": {"margin": 0.04, "RPBE against r²SCAN+rVV10": {"on_each_member's_sign": {"agree": 16, "disagree": 1, "too_close_to_tell": 3}, "on_each_pair's_order": {"agree": 170, "disagree": 2, "too_close_to_tell": 18}, "mean_difference": -0.017, "mean_absolute_difference_as_percent_of_the_mean_size": 20.3, "mean_absolute_difference_in_changes_between_members_as_percent_of_their_mean_size": 19.6}, "PBEsol against r²SCAN+rVV10": {"on_each_member's_sign": {"agree": 16, "disagree": 0, "too_close_to_tell": 1}, "on_each_pair's_order": {"agree": 127, "disagree": 1, "too_close_to_tell": 8}, "mean_difference": 0.0641, "mean_absolute_difference_as_percent_of_the_mean_size": 10.1, "mean_absolute_difference_in_changes_between_members_as_percent_of_their_mean_size": 8.2}}}]}